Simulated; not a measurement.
{"series": "On CuCl₂(001), one Cu atom takes one NMe₃ after another", "what_changes": "their number", "about": "These values are gathered from the members' own records, and the series may have further members that aren't given here. A pair of members is compared in the methods that have both. The methods disagree on it if two put it in opposite orders, each by more than any stated margin, and it's otherwise too close to tell if one is within that margin. Signs are counted likewise. A percentage is null where the mean size is within the margin. Agreement between methods doesn't show that they're right.", "quantities": [{"quantity": "the energy to take up the last ligand, in eV", "methods_and_checks": ["A model of a step in thermal atomic layer etching. Materials and reagents are varied systematically, so this pair needn't be a known or workable etch. Each value is the energy of its equation's right side less the left, so a large positive one is a very unfavourable step. What isn't in square brackets is a gas. Each gas is the one written molecule, though some would condense or form dimers, as those of Al and Ga do strongly. Plane-wave PAW DFT, with no zero-point terms. Learned potentials proposed the structures, r²SCAN+rVV10 converged them, and any other method is a single point on those. RPBE has no dispersion term, so can put a state that dispersion binds, as it does a large adsorbed molecule, far too high. This sort of step hasn't been checked against measurements on surfaces. With two or more ligands on the atom, one search alone can miss a far lower form. "], "members": [{"member": "1", "note": "[surface] + NMe₃ → [Cu with 1 NMe₃]. NMe₃ is trimethylamine. By a learned potential, the surface with 1 NMe₃ on its Cu atom is metastable by about 0.2 eV. RPBE and rev-vdW-DF2 are less sure here.", "r²SCAN+rVV10": -0.42, "HSE06-D3(BJ)": -0.29, "rev-vdW-DF2": -0.42, "RPBE": 0.35}, {"member": "2", "note": "[Cu with 1 NMe₃] + NMe₃ → [Cu with 2 NMe₃]. With 2 NMe₃, the Cu atom has moved 3.8 Å from its site, and is already partly removed. NMe₃ is trimethylamine. By a learned potential, the surface with 2 NMe₃ on its Cu atom is metastable by about 0.7 eV. HSE06-D3(BJ), RPBE and rev-vdW-DF2 are less sure here.", "r²SCAN+rVV10": -0.04, "HSE06-D3(BJ)": -0.03, "rev-vdW-DF2": -0.29, "RPBE": 0.39}], "agreement": {"margin": 0.03, "all methods but RPBE": {"on_each_member's_sign": {"agree": 1, "disagree": 0, "too_close_to_tell": 1}, "on_each_pair's_order": {"agree": 1, "disagree": 0}}, "all methods": {"on_each_member's_sign": {"agree": 0, "disagree": 2}, "on_each_pair's_order": {"agree": 1, "disagree": 0}}, "HSE06-D3(BJ) against r²SCAN+rVV10": {"on_each_member's_sign": {"agree": 1, "disagree": 0, "too_close_to_tell": 1}, "on_each_pair's_order": {"agree": 1, "disagree": 0}, "mean_difference": 0.07, "mean_absolute_difference_as_percent_of_the_mean_size": 30.4, "mean_absolute_difference_in_changes_between_members_as_percent_of_their_mean_size": 31.6}, "rev-vdW-DF2 against r²SCAN+rVV10": {"on_each_member's_sign": {"agree": 2, "disagree": 0}, "on_each_pair's_order": {"agree": 1, "disagree": 0}, "mean_difference": -0.125, "mean_absolute_difference_as_percent_of_the_mean_size": 54.3, "mean_absolute_difference_in_changes_between_members_as_percent_of_their_mean_size": 65.8}, "RPBE against r²SCAN+rVV10": {"on_each_member's_sign": {"agree": 0, "disagree": 2}, "on_each_pair's_order": {"agree": 1, "disagree": 0}, "mean_difference": 0.6, "mean_absolute_difference_as_percent_of_the_mean_size": 260.9, "mean_absolute_difference_in_changes_between_members_as_percent_of_their_mean_size": 89.5}}}, {"quantity": "the energy for the atom to leave with its ligands, in eV", "methods_and_checks": ["A model of a step in thermal atomic layer etching. Materials and reagents are varied systematically, so this pair needn't be a known or workable etch. Each value is the energy of its equation's right side less the left, so a large positive one is a very unfavourable step. What isn't in square brackets is a gas. Each gas is the one written molecule, though some would condense or form dimers, as those of Al and Ga do strongly. Plane-wave PAW DFT, with no zero-point terms. Learned potentials proposed the structures, r²SCAN+rVV10 converged them, and any other method is a single point on those. RPBE has no dispersion term, so can put a state that dispersion binds, as it does a large adsorbed molecule, far too high. This sort of step hasn't been checked against measurements on surfaces. With two or more ligands on the atom, one search alone can miss a far lower form. "], "members": [{"member": "1", "note": "[Cu with 1 NMe₃] → [vacancy] + CuCl₂(NMe₃). By a learned potential, the surface with 1 NMe₃ on its Cu atom is metastable by about 0.2 eV. HSE06-D3(BJ), RPBE and rev-vdW-DF2 are less sure here.", "r²SCAN+rVV10": 2.42, "HSE06-D3(BJ)": 2.47, "rev-vdW-DF2": 1.96, "RPBE": 0.07}, {"member": "2", "note": "[Cu with 2 NMe₃] → [vacancy] + CuCl₂(NMe₃)₂. With 2 NMe₃, the Cu atom has moved 3.8 Å from its site, and is already partly removed. By a learned potential, the surface with 2 NMe₃ on its Cu atom is metastable by about 0.7 eV. HSE06-D3(BJ), RPBE and rev-vdW-DF2 are less sure here.", "r²SCAN+rVV10": 1.54, "HSE06-D3(BJ)": 1.66, "rev-vdW-DF2": 1.47, "RPBE": -0.53}], "agreement": {"margin": 0.03, "all methods but RPBE": {"on_each_member's_sign": {"agree": 2, "disagree": 0}, "on_each_pair's_order": {"agree": 1, "disagree": 0}}, "all methods": {"on_each_member's_sign": {"agree": 1, "disagree": 1}, "on_each_pair's_order": {"agree": 1, "disagree": 0}}, "HSE06-D3(BJ) against r²SCAN+rVV10": {"on_each_member's_sign": {"agree": 2, "disagree": 0}, "on_each_pair's_order": {"agree": 1, "disagree": 0}, "mean_difference": 0.085, "mean_absolute_difference_as_percent_of_the_mean_size": 4.3, "mean_absolute_difference_in_changes_between_members_as_percent_of_their_mean_size": 8.0}, "rev-vdW-DF2 against r²SCAN+rVV10": {"on_each_member's_sign": {"agree": 2, "disagree": 0}, "on_each_pair's_order": {"agree": 1, "disagree": 0}, "mean_difference": -0.265, "mean_absolute_difference_as_percent_of_the_mean_size": 13.4, "mean_absolute_difference_in_changes_between_members_as_percent_of_their_mean_size": 44.3}, "RPBE against r²SCAN+rVV10": {"on_each_member's_sign": {"agree": 1, "disagree": 1}, "on_each_pair's_order": {"agree": 1, "disagree": 0}, "mean_difference": -2.21, "mean_absolute_difference_as_percent_of_the_mean_size": 111.6, "mean_absolute_difference_in_changes_between_members_as_percent_of_their_mean_size": 31.8}}}, {"quantity": "the energy of the whole removal from this site, in eV", "methods_and_checks": ["A model of a step in thermal atomic layer etching. Materials and reagents are varied systematically, so this pair needn't be a known or workable etch. Each value is the energy of its equation's right side less the left, so a large positive one is a very unfavourable step. What isn't in square brackets is a gas. Each gas is the one written molecule, though some would condense or form dimers, as those of Al and Ga do strongly. Plane-wave PAW DFT, with no zero-point terms. Learned potentials proposed the structures, r²SCAN+rVV10 converged them, and any other method is a single point on those. RPBE has no dispersion term, so can put a state that dispersion binds, as it does a large adsorbed molecule, far too high. This sort of step hasn't been checked against measurements on surfaces. With two or more ligands on the atom, one search alone can miss a far lower form. "], "members": [{"member": "1", "note": "[surface] + NMe₃ → [vacancy] + CuCl₂(NMe₃). HSE06-D3(BJ), RPBE and rev-vdW-DF2 are less sure here.", "r²SCAN+rVV10": 1.99, "HSE06-D3(BJ)": 2.18, "rev-vdW-DF2": 1.53, "RPBE": 0.43}, {"member": "2", "note": "[surface] + 2 NMe₃ → [vacancy] + CuCl₂(NMe₃)₂. HSE06-D3(BJ), RPBE and rev-vdW-DF2 are less sure here.", "r²SCAN+rVV10": 1.08, "HSE06-D3(BJ)": 1.34, "rev-vdW-DF2": 0.76, "RPBE": 0.22}], "agreement": {"margin": 0.03, "all methods but RPBE": {"on_each_member's_sign": {"agree": 2, "disagree": 0}, "on_each_pair's_order": {"agree": 1, "disagree": 0}}, "all methods": {"on_each_member's_sign": {"agree": 2, "disagree": 0}, "on_each_pair's_order": {"agree": 1, "disagree": 0}}, "HSE06-D3(BJ) against r²SCAN+rVV10": {"on_each_member's_sign": {"agree": 2, "disagree": 0}, "on_each_pair's_order": {"agree": 1, "disagree": 0}, "mean_difference": 0.225, "mean_absolute_difference_as_percent_of_the_mean_size": 14.7, "mean_absolute_difference_in_changes_between_members_as_percent_of_their_mean_size": 7.7}, "rev-vdW-DF2 against r²SCAN+rVV10": {"on_each_member's_sign": {"agree": 2, "disagree": 0}, "on_each_pair's_order": {"agree": 1, "disagree": 0}, "mean_difference": -0.39, "mean_absolute_difference_as_percent_of_the_mean_size": 25.4, "mean_absolute_difference_in_changes_between_members_as_percent_of_their_mean_size": 15.4}, "RPBE against r²SCAN+rVV10": {"on_each_member's_sign": {"agree": 2, "disagree": 0}, "on_each_pair's_order": {"agree": 1, "disagree": 0}, "mean_difference": -1.21, "mean_absolute_difference_as_percent_of_the_mean_size": 78.8, "mean_absolute_difference_in_changes_between_members_as_percent_of_their_mean_size": 76.9}}}, {"quantity": "the energy of the whole removal from the bulk crystal, in eV", "methods_and_checks": ["A model of a step in thermal atomic layer etching. Materials and reagents are varied systematically, so this pair needn't be a known or workable etch. Each value is the energy of its equation's right side less the left, so a large positive one is a very unfavourable step. What isn't in square brackets is a gas. Each gas is the one written molecule, though some would condense or form dimers, as those of Al and Ga do strongly. Plane-wave PAW DFT, with no zero-point terms. Learned potentials proposed the structures, r²SCAN+rVV10 converged them, and any other method is a single point on those. RPBE has no dispersion term, so can put a state that dispersion binds, as it does a large adsorbed molecule, far too high. This sort of step hasn't been checked against measurements on surfaces. With two or more ligands on the atom, one search alone can miss a far lower form. "], "members": [{"member": "1", "note": "[Cu's share of the crystal] + NMe₃ → CuCl₂(NMe₃).", "r²SCAN+rVV10": 0.44, "HSE06-D3(BJ)": 0.58, "rev-vdW-DF2": 0.31, "RPBE": -0.3}, {"member": "2", "note": "[Cu's share of the crystal] + 2 NMe₃ → CuCl₂(NMe₃)₂.", "r²SCAN+rVV10": -0.48, "HSE06-D3(BJ)": -0.25, "rev-vdW-DF2": -0.47, "RPBE": -0.51}], "agreement": {"margin": 0.03, "all methods but RPBE": {"on_each_member's_sign": {"agree": 2, "disagree": 0}, "on_each_pair's_order": {"agree": 1, "disagree": 0}}, "all methods": {"on_each_member's_sign": {"agree": 1, "disagree": 1}, "on_each_pair's_order": {"agree": 1, "disagree": 0}}, "HSE06-D3(BJ) against r²SCAN+rVV10": {"on_each_member's_sign": {"agree": 2, "disagree": 0}, "on_each_pair's_order": {"agree": 1, "disagree": 0}, "mean_difference": 0.185, "mean_absolute_difference_as_percent_of_the_mean_size": 40.2, "mean_absolute_difference_in_changes_between_members_as_percent_of_their_mean_size": 9.8}, "rev-vdW-DF2 against r²SCAN+rVV10": {"on_each_member's_sign": {"agree": 2, "disagree": 0}, "on_each_pair's_order": {"agree": 1, "disagree": 0}, "mean_difference": -0.06, "mean_absolute_difference_as_percent_of_the_mean_size": 15.2, "mean_absolute_difference_in_changes_between_members_as_percent_of_their_mean_size": 15.2}, "RPBE against r²SCAN+rVV10": {"on_each_member's_sign": {"agree": 1, "disagree": 1}, "on_each_pair's_order": {"agree": 1, "disagree": 0}, "mean_difference": -0.385, "mean_absolute_difference_as_percent_of_the_mean_size": 83.7, "mean_absolute_difference_in_changes_between_members_as_percent_of_their_mean_size": 77.2}}}]}